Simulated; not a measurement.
{"formula": "Ti3Ir2Au3", "space_group": "P-62m", "property": "Bader charges", "method": {"name": "r²SCAN, with Bader's analysis of the density", "program": "our DFT code", "known_error": "In our tests on over 100 crystals, our DFT code's and VASP's mean charges of an element differed by 0.01 e in the median, and by about 0.3 e at most, in perchlorates, where our DFT code's match a calculation with all the electrons."}, "notes": ["A Bader charge is not an oxidation state: in a salt it's usually smaller, and in an alloy it also counts how the atoms share the space.", "Our own script averages the atoms' charges, and gives any maximum of the density on a bond between two like atoms of a non-metal or metalloid to those atoms.", "Electrons between the atoms, as in an electride, count as an atom's unless the density has a maximum there.", "The values leave out spin–orbit coupling."], "structure": {"cell": {"a": 7.145, "c": 2.95}, "sites": [["Ti", "3f", 0.4121, 0, 0], ["Ir", "2d", "1/3", "2/3", 0.5], ["Au", "3g", 0.7706, 0, 0.5]], "relaxed_in": "r²SCAN", "starting_structure": "a guess, made by putting other elements into a known structure and scaling its cell"}, "values": {"mean_charges_e": {"Ti": 1.57, "Ir": -1.38, "Au": -0.65}, "mean_basin_volumes_Å3": {"Ti": 9.4, "Ir": 20.3, "Au": 20.6}}, "ground_state": {"method": "r²SCAN", "program": "our DFT code", "energy_above_hull_meV_per_atom": 24, "magnetic_order": "none"}, "run_times": {"this_property": ["Our DFT code, r²SCAN single point with Bader charges (8 atoms, 833 k-points): 32 s on 4 vCPUs (AMD EPYC)."]}}